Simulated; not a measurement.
{"series": "Covers on the 0.70 nm (10-10) film of Ru (hcp) with both faces ending in Ru that, as cut, lies 0.78 Å above the next layer", "what_changes": "the element on its upper face, at 8.7 atoms per nm²", "about": "These values are gathered from the members' own records, and the series may have further members that aren't given here. A pair of members is compared in the methods that have both. The methods disagree on it if two put it in opposite orders, each by more than any stated margin, and it's otherwise too close to tell if one is within that margin. Signs are counted likewise. A percentage is null where the mean size is within the margin. Agreement between methods doesn't show that they're right.", "quantities": [{"quantity": "the change in the ballistic conductance along [1-210], in % of the bare film's", "methods_and_checks": ["Plane-wave DFT in VASP, for perfect, free-standing cuts through the crystal, relaxed in r²SCAN, and scaled to each other method's lattice. The cover has one atom in each repeat of the bare film, or 8.7 per nm². It's perfectly ordered, so it changes the bands but scatters nothing. Its atoms lie 2.7 Å apart, in rows that are 4.3 Å apart and run at 0° to [1-210] and 90° to [0001]. Sizes are nominal. The ballistic conductance counts the open channels at 300 K, and isn't a resistivity. It hasn't been checked against measurements."], "members": [{"member": "Cl", "note": "It has moments in r²SCAN, unlike the bulk in these runs. r²SCAN tends to overestimate a metal's moments, so they may be too large or spurious. The methods differ by over half on the largest moment, which is part of their spread. Cl atoms this close in their rows probably repel one another, so they bind more weakly than in a sparser cover, and their overlap may be much of the change in conductance.", "r²SCAN": -15.0, "PBEsol": -24.0, "RPBE": -21.0}, {"member": "F", "note": "It has moments in r²SCAN, unlike the bulk in these runs. r²SCAN tends to overestimate a metal's moments, so they may be too large or spurious. The methods differ by over half on the largest moment, which is part of their spread.", "r²SCAN": -15.0, "PBEsol": -24.0, "RPBE": -22.0}, {"member": "H", "note": "It has moments in r²SCAN, unlike the bulk in these runs. r²SCAN tends to overestimate a metal's moments, so they may be too large or spurious. The methods differ by over half on the largest moment, which is part of their spread.", "r²SCAN": -9.0, "PBEsol": -15.0, "RPBE": -14.0}, {"member": "N", "note": "It has moments in r²SCAN, unlike the bulk in these runs. r²SCAN tends to overestimate a metal's moments, so they may be too large or spurious. The methods differ by over half on the largest moment, which is part of their spread.", "r²SCAN": -21.0, "PBEsol": -34.0, "RPBE": -30.0}, {"member": "O", "note": "It has moments in r²SCAN, unlike the bulk in these runs. r²SCAN tends to overestimate a metal's moments, so they may be too large or spurious. The methods differ by over half on the largest moment, which is part of their spread.", "r²SCAN": -16.0, "PBEsol": -24.0, "RPBE": -22.0}], "agreement": {"margin": 3.0, "all methods": {"on_each_member's_sign": {"agree": 5, "disagree": 0}, "on_each_pair's_order": {"agree": 7, "disagree": 0, "too_close_to_tell": 3}}, "PBEsol against r²SCAN": {"on_each_member's_sign": {"agree": 5, "disagree": 0}, "on_each_pair's_order": {"agree": 7, "disagree": 0, "too_close_to_tell": 3}, "mean_difference": -9.0, "mean_absolute_difference_as_percent_of_the_mean_size": 59.2, "mean_absolute_difference_in_changes_between_members_as_percent_of_their_mean_size": 60.0}, "RPBE against r²SCAN": {"on_each_member's_sign": {"agree": 5, "disagree": 0}, "on_each_pair's_order": {"agree": 7, "disagree": 0, "too_close_to_tell": 3}, "mean_difference": -6.6, "mean_absolute_difference_as_percent_of_the_mean_size": 43.4, "mean_absolute_difference_in_changes_between_members_as_percent_of_their_mean_size": 36.0}}}, {"quantity": "the change in the ballistic conductance along [0001], in % of the bare film's", "methods_and_checks": ["Plane-wave DFT in VASP, for perfect, free-standing cuts through the crystal, relaxed in r²SCAN, and scaled to each other method's lattice. The cover has one atom in each repeat of the bare film, or 8.7 per nm². It's perfectly ordered, so it changes the bands but scatters nothing. Its atoms lie 2.7 Å apart, in rows that are 4.3 Å apart and run at 0° to [1-210] and 90° to [0001]. Sizes are nominal. The ballistic conductance counts the open channels at 300 K, and isn't a resistivity. It hasn't been checked against measurements."], "members": [{"member": "Cl", "note": "It has moments in r²SCAN, unlike the bulk in these runs. r²SCAN tends to overestimate a metal's moments, so they may be too large or spurious. The methods differ by over half on the largest moment, which is part of their spread. Cl atoms this close in their rows probably repel one another, so they bind more weakly than in a sparser cover, and their overlap may be much of the change in conductance.", "r²SCAN": -20.0, "PBEsol": -30.0, "RPBE": -25.0}, {"member": "F", "note": "It has moments in r²SCAN, unlike the bulk in these runs. r²SCAN tends to overestimate a metal's moments, so they may be too large or spurious. The methods differ by over half on the largest moment, which is part of their spread.", "r²SCAN": -24.0, "PBEsol": -33.0, "RPBE": -32.0}, {"member": "H", "note": "It has moments in r²SCAN, unlike the bulk in these runs. r²SCAN tends to overestimate a metal's moments, so they may be too large or spurious. The methods differ by over half on the largest moment, which is part of their spread.", "r²SCAN": -13.0, "PBEsol": -23.0, "RPBE": -24.0}, {"member": "N", "note": "It has moments in r²SCAN, unlike the bulk in these runs. r²SCAN tends to overestimate a metal's moments, so they may be too large or spurious. The methods differ by over half on the largest moment, which is part of their spread.", "r²SCAN": -37.0, "PBEsol": -50.0, "RPBE": -46.0}, {"member": "O", "note": "It has moments in r²SCAN, unlike the bulk in these runs. r²SCAN tends to overestimate a metal's moments, so they may be too large or spurious. The methods differ by over half on the largest moment, which is part of their spread.", "r²SCAN": -43.0, "PBEsol": -46.0, "RPBE": -47.0}], "agreement": {"margin": 3.0, "all methods": {"on_each_member's_sign": {"agree": 5, "disagree": 0}, "on_each_pair's_order": {"agree": 7, "disagree": 1, "too_close_to_tell": 2}}, "PBEsol against r²SCAN": {"on_each_member's_sign": {"agree": 5, "disagree": 0}, "on_each_pair's_order": {"agree": 8, "disagree": 1, "too_close_to_tell": 1}, "mean_difference": -9.0, "mean_absolute_difference_as_percent_of_the_mean_size": 32.8, "mean_absolute_difference_in_changes_between_members_as_percent_of_their_mean_size": 27.3}, "RPBE against r²SCAN": {"on_each_member's_sign": {"agree": 5, "disagree": 0}, "on_each_pair's_order": {"agree": 8, "disagree": 0, "too_close_to_tell": 2}, "mean_difference": -7.4, "mean_absolute_difference_as_percent_of_the_mean_size": 27.0, "mean_absolute_difference_in_changes_between_members_as_percent_of_their_mean_size": 23.4}}}]}